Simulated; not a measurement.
{"series": "Core-level shifts of Ge in diamond", "what_changes": "its site, its partner and the charge", "about": "These values are gathered from the members' own records, and the series may have further members that aren't given here. A pair of members is compared in the methods that have both. The methods disagree on it if two put it in opposite orders, each by more than any stated margin, and it's otherwise too close to tell if one is within that margin. Signs are counted likewise. A percentage is null where the mean size is within the margin. Agreement between methods doesn't show that they're right.", "quantities": [{"quantity": "its Ge 2p shift, against the line of Ge_C(0) in the same crystal, in eV", "methods_and_checks": ["Each is a ΔSCF shift in VASP, with a whole core hole, on r²SCAN's structure in a cell of 216 sites, and is positive for a higher binding energy. A small v is a vacancy. This method missed its lab check: r²SCAN's shifts of hosts' atoms were a mean 56% off those measured for the same bonds at surfaces, at interfaces and in films, mostly too large at charged defects and too small at neutral ones, and its shifts of guests were 89% off. That of Si–H in silicon had the wrong sign, and no metal's line was checked. With one k-point, atoms that should be alike beside a deep defect in silicon can differ in their places and shifts, and the most shifted of them is the one given. This host has shown the same error."], "members": [{"member": "Al_C–Ge_C(+1)", "note": "The Ge has 3 C at 1.82 Å and 1 Al at 2.25 Å.", "r²SCAN": 1.16, "HSE06": 1.34, "PBEsol": 1.11}, {"member": "Be_C–Ge_C(0)", "note": "The Ge has 6 C at 1.83 to 2.33 Å and 1 Be at 1.98 Å.", "r²SCAN": 0.42, "HSE06": 0.54, "PBEsol": 0.35}, {"member": "Ge_C–C_i(-2)", "note": "The Ge has 8 C at 1.90 to 2.46 Å.", "r²SCAN": -3.08, "HSE06": -3.07, "PBEsol": -3.07}, {"member": "Ge_C–H_i(+1)", "note": "The Ge has 4 C at 1.77 to 1.79 Å.", "r²SCAN": 0.93, "HSE06": 0.95, "PBEsol": 0.92}, {"member": "Ge_C–Mg_C(0)", "note": "The Ge has 6 C at 1.86 to 2.33 Å and 1 Mg at 2.22 Å. A list of an atom's neighbours stops at twelve or fourteen, and may skip mere contacts, so more atoms can lie within its range of lengths.", "r²SCAN": -0.14, "HSE06": 0.0, "PBEsol": -0.18}, {"member": "Ge_C–N_C(+1)", "note": "The Ge has 3 C at 1.76 Å and 1 N at 1.79 Å.", "r²SCAN": 1.75, "HSE06": 1.79, "PBEsol": 1.71}, {"member": "Ge_C–N_C(-1)", "note": "The Ge has 1 N at 1.71 Å and 3 C at 1.78 to 1.84 Å.", "r²SCAN": -0.8, "HSE06": -0.8, "PBEsol": -0.81}, {"member": "Ge_C–O_C(+2)", "note": "The Ge has 3 C at 1.76 Å and 1 O at 1.82 Å.", "r²SCAN": 3.01, "HSE06": 3.09, "PBEsol": 2.94}, {"member": "Ge_C–O_C(-2)", "note": "The Ge has 6 C at 1.92 to 2.12 Å and 1 O at 2.29 Å. The O has left its site for the middle of a C–C bond, and the other guest has moved towards the emptied site, so the pair's name fits poorly.", "r²SCAN": -2.9, "HSE06": -2.88, "PBEsol": -2.91}, {"member": "Ge_C–O_C(0)", "note": "The Ge has 1 O at 1.76 Å and 4 C at 1.78 to 2.27 Å.", "r²SCAN": 0.36, "HSE06": 0.42, "PBEsol": 0.3}, {"member": "Ge_C–v_C(-2)", "note": "The Ge has 6 C at 2.00 Å.", "r²SCAN": -2.62, "HSE06": -2.59, "PBEsol": -2.65}], "agreement": {"margin": 0.1, "all methods": {"on_each_member's_sign": {"agree": 10, "disagree": 0, "too_close_to_tell": 1}, "on_each_pair's_order": {"agree": 54, "disagree": 0, "too_close_to_tell": 1}}, "HSE06 against r²SCAN": {"on_each_member's_sign": {"agree": 10, "disagree": 0, "too_close_to_tell": 1}, "on_each_pair's_order": {"agree": 54, "disagree": 0, "too_close_to_tell": 1}, "mean_difference": 0.0636, "mean_absolute_difference_as_percent_of_the_mean_size": 4.1, "mean_absolute_difference_in_changes_between_members_as_percent_of_their_mean_size": 2.9}, "PBEsol against r²SCAN": {"on_each_member's_sign": {"agree": 11, "disagree": 0}, "on_each_pair's_order": {"agree": 54, "disagree": 0, "too_close_to_tell": 1}, "mean_difference": -0.0345, "mean_absolute_difference_as_percent_of_the_mean_size": 2.3, "mean_absolute_difference_in_changes_between_members_as_percent_of_their_mean_size": 1.4}}}]}